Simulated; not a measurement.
{"series": "Thermal ALD from Rh(C2H4)2(acac) and NH3", "what_changes": "the film or its face", "about": "These values are gathered from the members' own records, and the series may have further members that aren't given here. A pair of members is compared in the methods that have both. The methods disagree on it if two put it in opposite orders, each by more than any stated margin, and it's otherwise too close to tell if one is within that margin. Signs are counted likewise. A percentage is null where the mean size is within the margin. Agreement between methods doesn't show that they're right.", "quantities": [{"quantity": "the lowest temperature at which the film grows, limited or not, in K", "methods_and_checks": ["Our own mean-field simulations of thermal ALD on one face of the film, every 25 °C from 50 to 650 °C, with rate constants from plane-wave DFT: rev-vdW-DF2's structures and vibrations, and each functional's single points. Doses are 10 Pa of the precursor for 2 s and 100 Pa of each co-reactant for 10 s. optB88-vdW is close kin to rev-vdW-DF2, and RPBE has no dispersion, which can give a molecule a false barrier to landing. The model has only the film's own surface and buries free carbon only where a quantity says so, so it can miss the decomposition that ends a real window. It assumes that by-products never return, so that an uphill cycle can run, that a dose of Si or B limits itself, and that just one layer of a compound film can react in a cycle, and mixes freely. It also assumes that H and a co-reactant's own species don't crowd the precursor's, though in DFT's layers they do. Many windows rest on that, so a note gives rev-vdW-DF2's value with shared crowding where it differs. Each cycle has its own list of steps, whose choice can change a carbon-bearing precursor's growth hundreds of times, and decide whether there is any. A full layer can jam, since a step's products need their whole size in it, which can give a false lack of growth. Growth can be very sensitive to those sizes: making one residue 7% smaller cut one cycle's a hundredfold, and giving fragments that differ only in H their own sizes, in place of one, moved some onsets by over 200 K, in several functionals alike. Growth counts as the film's where it's near its composition, the precursor doesn't go on depositing with its residues, and no one foreign solid stays favoured, with over one atom a nm² of its foreign elements on the face, through all the doses (in unlimited growth, the precursor's) of the last cycle, or of most of the last ones where they swing. One usually is after some dose, so a real film may be impure. Growth doesn't count as self-limited where a longer dose of the precursor, or of a co-reactant with Al or Zn, was found to raise the deposit steeply, to several layers. All four functionals put every checked deposition from a halide, a carbonyl or RuO4 too far uphill, by about half of its enthalpy's mean size, so a lack of growth, or etching, may be false even where they agree. This model missed our pass mark against published processes (70% of each outcome right, and temperatures within 50 K, better than guessing their median and 75% in order). So did an earlier version, whose cases guided its changes. It ran at its own doses, on flat faces, and is fitted to no case, but wasn't built blind to any. Growth counted, self-limited or not, at any temperature that the paper tried, unless one foreign solid stayed favoured. The figures are rev-vdW-DF2's. Its new cases are too few for a pass. Of 6 processes that grew the metal, it grew it in 3, but all of those are just old cases with one more dose. In 6 that grew an oxide or a nitride, it grew no metal, but nothing else either. For 7 precursors, its temperatures of decomposition were a mean 219 K from the published ones (42% of the absolute temperature; +162 K with its sign), or 120 K (23%; +40 K) if their carbon can become graphite, against 85 K for guessing their median. Many of the published ones are only upper bounds, and one is disputed. On the old cases, which are no test of the changes, it grew the metal in 19 of the 24 that did (RPBE in 4, and rev-vdW-DF2 in 2 if every adsorbate crowds every other), and wrongly in 3 of the 11 that didn't. It was off by 78 K (16%; +58 K) in 18 lowest reported temperatures of growth, against 47 K for guessing, and by 267 K (50%; +255 K) in 8 of decomposition, or 126 K (24%; +37 K) with graphite, against 86 K. Temperatures outside 50 to 650 °C count as those ends, and without graphite 9 of the 15 precursors didn't decompose below 650 °C. Most of the processes that grew the metal burn the ligands of Ru, Rh or Ir, and none confirms the model's growth from a chloride, or of a silicide or an aluminide. The model also missed our pass mark on published processes for Co, Cu, Ni, Pt, W and four nitrides, with no silicide or aluminide among them. They were listed beforehand, but the model was then changed after runs on closely related cycles, and a few weren't calculated. In rev-vdW-DF2 it grew the metal in 13 of 15 that did (7 if every adsorbate crowds every other, and 4 in RPBE), though two of those were only a Cu precursor's own decomposition. The count stayed at 13 until more of nitrogen's steps were added, which made it 14, but that came after these results had been seen, so the gain is no test. It grew the metal in just 2 of 12 more that had been set aside as poorer tests. It grew a conducting nitride in 2 of 10 that did, and only from 450 °C. Of 28 that gave an oxide, another nitride or nothing, it wrongly grew the conductor in 11 (4 with that crowding), and nothing in 14. With O₂ or O₃ as the only co-reactant, all 12 processes of Co, Cu, Ni and W really gave oxides, but it gave the metal in 7. It was off by a mean 122 K (23% of the absolute temperature; +89 K with its sign) in 11 lowest reported temperatures of growth, most of all on the nitrides, against 79 K for guessing their median. In 11 temperatures of decomposition, many only bounds and none on Cu or Ni, it was off by 264 K (51%; +264 K), or 135 K (26%; +84 K) with graphite, against 66 K. Those figures count as 650 °C the 2 that didn't grow below that, and the 7 that didn't decompose (1 with graphite)."], "members": [{"member": "Rh(100)", "note": "None up to 923 K in RPBE. With shared crowding, 823 K. The cycles already deposit from 723 K in optB88-vdW (solid C), and only the favouring of that solid keeps this from counting. How much of it would form wasn't calculated. At 450 °C rev-vdW-DF2 favours solid C after Rh(C2H4)2(acac), by 0.64 eV an atom. The model keeps such atoms on top, for another dose to remove, so a real film may be less pure, or that solid. The precursor's carbon has no sink in the model's main runs, so any that stays shuts the face, and limits the growth by assumption. A lack of deposition by the precursor alone, or a window's upper end, is therefore no sign that it's stable. In the other limit, if its carbon can also become graphite with no barrier, which may be too easy, the precursor alone first goes on depositing at 175 °C in rev-vdW-DF2. Only bare C atoms and chains become graphite, so any other fragments can jam the face, and delay that by over 100 K. Near or below the simulated amounts of N*, DFT's layers rebuild the face or react, so their saturation is unsure, and a real face may go on reacting.", "rev-vdW-DF2": 723.0, "r²SCAN+rVV10": 748.0, "optB88-vdW": 773.0}, {"member": "Rh(111)", "note": "None up to 923 K in RPBE. With shared crowding, none. The cycles already deposit from 523 K in rev-vdW-DF2 (solid C), 548 K in r²SCAN+rVV10 (solid C) and 523 K in optB88-vdW (solid C), and only the favouring of that solid keeps this from counting. How much of it would form wasn't calculated. At 375 °C rev-vdW-DF2 favours solid C after Rh(C2H4)2(acac), by 1.04 eV an atom. The model keeps such atoms on top, for another dose to remove, so a real film may be less pure, or that solid. The precursor's carbon has no sink in the model's main runs, so any that stays shuts the face, and limits the growth by assumption. A lack of deposition by the precursor alone, or a window's upper end, is therefore no sign that it's stable. In the other limit, if its carbon can also become graphite with no barrier, which may be too easy, the precursor alone first goes on depositing at 150 °C in rev-vdW-DF2. Only bare C atoms and chains become graphite, so any other fragments can jam the face, and delay that by over 100 K. Near or below the simulated amounts of CHC*, DFT's layers rebuild the face or react, so their saturation is unsure, and a real face may go on reacting.", "rev-vdW-DF2": 598.0, "r²SCAN+rVV10": 623.0, "optB88-vdW": 598.0}, {"member": "Rh(211)", "note": "None up to 923 K in RPBE. With shared crowding, 723 K. The cycles already deposit from 573 K in rev-vdW-DF2 (solid C), 573 K in r²SCAN+rVV10 (solid C) and 548 K in optB88-vdW (solid C), and only the favouring of that solid keeps this from counting. How much of it would form wasn't calculated. At 375 °C rev-vdW-DF2 favours solid C after Rh(C2H4)2(acac), by 0.83 eV an atom. The model keeps such atoms on top, for another dose to remove, so a real film may be less pure, or that solid. In the model all sites are alike, and each fragment and top has the best place that was found, so on this face every site can act as the step's edge, and the terraces have no paths of their own. The precursor's carbon has no sink in the model's main runs, so any that stays shuts the face, and limits the growth by assumption. A lack of deposition by the precursor alone, or a window's upper end, is therefore no sign that it's stable. In the other limit, if its carbon can also become graphite with no barrier, which may be too easy, the precursor alone first goes on depositing at 150 °C in rev-vdW-DF2. Only bare C atoms and chains become graphite, so any other fragments can jam the face, and delay that by over 100 K. Near or below the simulated amounts of C*, DFT's layers rebuild the face or react, so their saturation is unsure, and a real face may go on reacting.", "rev-vdW-DF2": 623.0, "r²SCAN+rVV10": 648.0, "optB88-vdW": 623.0}], "agreement": {"margin": 25.0, "all methods": {"on_each_member's_sign": {"agree": 3, "disagree": 0}, "on_each_pair's_order": {"agree": 2, "disagree": 0, "too_close_to_tell": 1}}, "r²SCAN+rVV10 against rev-vdW-DF2": {"on_each_member's_sign": {"agree": 3, "disagree": 0}, "on_each_pair's_order": {"agree": 2, "disagree": 0, "too_close_to_tell": 1}, "mean_difference": 25.0, "mean_absolute_difference_as_percent_of_the_mean_size": 3.9, "mean_absolute_difference_in_changes_between_members_as_percent_of_their_mean_size": 0.0}, "optB88-vdW against rev-vdW-DF2": {"on_each_member's_sign": {"agree": 3, "disagree": 0}, "on_each_pair's_order": {"agree": 2, "disagree": 0, "too_close_to_tell": 1}, "mean_difference": 16.7, "mean_absolute_difference_as_percent_of_the_mean_size": 2.6, "mean_absolute_difference_in_changes_between_members_as_percent_of_their_mean_size": 40.0}}}, {"quantity": "the lowest temperature at which one dose of the precursor by itself leaves a C atom a nm² in broken ligands, in K", "methods_and_checks": ["Our own mean-field simulations of thermal ALD on one face of the film, every 25 °C from 50 to 650 °C, with rate constants from plane-wave DFT: rev-vdW-DF2's structures and vibrations, and each functional's single points. Doses are 10 Pa of the precursor for 2 s and 100 Pa of each co-reactant for 10 s. optB88-vdW is close kin to rev-vdW-DF2, and RPBE has no dispersion, which can give a molecule a false barrier to landing. The model has only the film's own surface and buries free carbon only where a quantity says so, so it can miss the decomposition that ends a real window. It assumes that by-products never return, so that an uphill cycle can run, that a dose of Si or B limits itself, and that just one layer of a compound film can react in a cycle, and mixes freely. It also assumes that H and a co-reactant's own species don't crowd the precursor's, though in DFT's layers they do. Many windows rest on that, so a note gives rev-vdW-DF2's value with shared crowding where it differs. Each cycle has its own list of steps, whose choice can change a carbon-bearing precursor's growth hundreds of times, and decide whether there is any. A full layer can jam, since a step's products need their whole size in it, which can give a false lack of growth. Growth can be very sensitive to those sizes: making one residue 7% smaller cut one cycle's a hundredfold, and giving fragments that differ only in H their own sizes, in place of one, moved some onsets by over 200 K, in several functionals alike. Growth counts as the film's where it's near its composition, the precursor doesn't go on depositing with its residues, and no one foreign solid stays favoured, with over one atom a nm² of its foreign elements on the face, through all the doses (in unlimited growth, the precursor's) of the last cycle, or of most of the last ones where they swing. One usually is after some dose, so a real film may be impure. Growth doesn't count as self-limited where a longer dose of the precursor, or of a co-reactant with Al or Zn, was found to raise the deposit steeply, to several layers. All four functionals put every checked deposition from a halide, a carbonyl or RuO4 too far uphill, by about half of its enthalpy's mean size, so a lack of growth, or etching, may be false even where they agree. This model missed our pass mark against published processes (70% of each outcome right, and temperatures within 50 K, better than guessing their median and 75% in order). So did an earlier version, whose cases guided its changes. It ran at its own doses, on flat faces, and is fitted to no case, but wasn't built blind to any. Growth counted, self-limited or not, at any temperature that the paper tried, unless one foreign solid stayed favoured. The figures are rev-vdW-DF2's. Its new cases are too few for a pass. Of 6 processes that grew the metal, it grew it in 3, but all of those are just old cases with one more dose. In 6 that grew an oxide or a nitride, it grew no metal, but nothing else either. For 7 precursors, its temperatures of decomposition were a mean 219 K from the published ones (42% of the absolute temperature; +162 K with its sign), or 120 K (23%; +40 K) if their carbon can become graphite, against 85 K for guessing their median. Many of the published ones are only upper bounds, and one is disputed. On the old cases, which are no test of the changes, it grew the metal in 19 of the 24 that did (RPBE in 4, and rev-vdW-DF2 in 2 if every adsorbate crowds every other), and wrongly in 3 of the 11 that didn't. It was off by 78 K (16%; +58 K) in 18 lowest reported temperatures of growth, against 47 K for guessing, and by 267 K (50%; +255 K) in 8 of decomposition, or 126 K (24%; +37 K) with graphite, against 86 K. Temperatures outside 50 to 650 °C count as those ends, and without graphite 9 of the 15 precursors didn't decompose below 650 °C. Most of the processes that grew the metal burn the ligands of Ru, Rh or Ir, and none confirms the model's growth from a chloride, or of a silicide or an aluminide. The model also missed our pass mark on published processes for Co, Cu, Ni, Pt, W and four nitrides, with no silicide or aluminide among them. They were listed beforehand, but the model was then changed after runs on closely related cycles, and a few weren't calculated. In rev-vdW-DF2 it grew the metal in 13 of 15 that did (7 if every adsorbate crowds every other, and 4 in RPBE), though two of those were only a Cu precursor's own decomposition. The count stayed at 13 until more of nitrogen's steps were added, which made it 14, but that came after these results had been seen, so the gain is no test. It grew the metal in just 2 of 12 more that had been set aside as poorer tests. It grew a conducting nitride in 2 of 10 that did, and only from 450 °C. Of 28 that gave an oxide, another nitride or nothing, it wrongly grew the conductor in 11 (4 with that crowding), and nothing in 14. With O₂ or O₃ as the only co-reactant, all 12 processes of Co, Cu, Ni and W really gave oxides, but it gave the metal in 7. It was off by a mean 122 K (23% of the absolute temperature; +89 K with its sign) in 11 lowest reported temperatures of growth, most of all on the nitrides, against 79 K for guessing their median. In 11 temperatures of decomposition, many only bounds and none on Cu or Ni, it was off by 264 K (51%; +264 K), or 135 K (26%; +84 K) with graphite, against 66 K. Those figures count as 650 °C the 2 that didn't grow below that, and the 7 that didn't decompose (1 with graphite)."], "members": [{"member": "Rh(100)", "note": "None up to 923 K in RPBE. Perhaps lower in rev-vdW-DF2, r²SCAN+rVV10 and optB88-vdW. The precursor's carbon has no sink in the model's main runs, so any that stays shuts the face, and limits the growth by assumption. A lack of deposition by the precursor alone, or a window's upper end, is therefore no sign that it's stable. In the other limit, if its carbon can also become graphite with no barrier, which may be too easy, the precursor alone first goes on depositing at 175 °C in rev-vdW-DF2. Only bare C atoms and chains become graphite, so any other fragments can jam the face, and delay that by over 100 K.", "rev-vdW-DF2": 323.0, "r²SCAN+rVV10": 323.0, "optB88-vdW": 323.0}, {"member": "Rh(111)", "note": "None up to 923 K in RPBE. Perhaps lower in rev-vdW-DF2, r²SCAN+rVV10 and optB88-vdW. The precursor's carbon has no sink in the model's main runs, so any that stays shuts the face, and limits the growth by assumption. A lack of deposition by the precursor alone, or a window's upper end, is therefore no sign that it's stable. In the other limit, if its carbon can also become graphite with no barrier, which may be too easy, the precursor alone first goes on depositing at 150 °C in rev-vdW-DF2. Only bare C atoms and chains become graphite, so any other fragments can jam the face, and delay that by over 100 K. Near or below the simulated amounts of CHC*, DFT's layers rebuild the face or react, so their saturation is unsure, and a real face may go on reacting.", "rev-vdW-DF2": 323.0, "r²SCAN+rVV10": 323.0, "optB88-vdW": 323.0}, {"member": "Rh(211)", "note": "None up to 923 K in RPBE. Perhaps lower in rev-vdW-DF2, r²SCAN+rVV10 and optB88-vdW. In the model all sites are alike, and each fragment and top has the best place that was found, so on this face every site can act as the step's edge, and the terraces have no paths of their own. The precursor's carbon has no sink in the model's main runs, so any that stays shuts the face, and limits the growth by assumption. A lack of deposition by the precursor alone, or a window's upper end, is therefore no sign that it's stable. In the other limit, if its carbon can also become graphite with no barrier, which may be too easy, the precursor alone first goes on depositing at 150 °C in rev-vdW-DF2. Only bare C atoms and chains become graphite, so any other fragments can jam the face, and delay that by over 100 K. Near or below the simulated amounts of C*, DFT's layers rebuild the face or react, so their saturation is unsure, and a real face may go on reacting.", "rev-vdW-DF2": 323.0, "r²SCAN+rVV10": 323.0, "optB88-vdW": 323.0}], "agreement": {"margin": 25.0, "all methods": {"on_each_member's_sign": {"agree": 3, "disagree": 0}, "on_each_pair's_order": {"agree": 0, "disagree": 0, "too_close_to_tell": 3}}, "r²SCAN+rVV10 against rev-vdW-DF2": {"on_each_member's_sign": {"agree": 3, "disagree": 0}, "on_each_pair's_order": {"agree": 0, "disagree": 0, "too_close_to_tell": 3}, "mean_difference": 0.0, "mean_absolute_difference_as_percent_of_the_mean_size": 0.0, "mean_absolute_difference_in_changes_between_members_as_percent_of_their_mean_size": null}, "optB88-vdW against rev-vdW-DF2": {"on_each_member's_sign": {"agree": 3, "disagree": 0}, "on_each_pair's_order": {"agree": 0, "disagree": 0, "too_close_to_tell": 3}, "mean_difference": 0.0, "mean_absolute_difference_as_percent_of_the_mean_size": 0.0, "mean_absolute_difference_in_changes_between_members_as_percent_of_their_mean_size": null}}}, {"quantity": "the lowest temperature at which the precursor by itself goes on depositing if its carbon can also become graphite with no barrier, in K", "methods_and_checks": ["Our own mean-field simulations of thermal ALD on one face of the film, every 25 °C from 50 to 650 °C, with rate constants from plane-wave DFT: rev-vdW-DF2's structures and vibrations, and each functional's single points. Doses are 10 Pa of the precursor for 2 s and 100 Pa of each co-reactant for 10 s. optB88-vdW is close kin to rev-vdW-DF2, and RPBE has no dispersion, which can give a molecule a false barrier to landing. The model has only the film's own surface and buries free carbon only where a quantity says so, so it can miss the decomposition that ends a real window. It assumes that by-products never return, so that an uphill cycle can run, that a dose of Si or B limits itself, and that just one layer of a compound film can react in a cycle, and mixes freely. It also assumes that H and a co-reactant's own species don't crowd the precursor's, though in DFT's layers they do. Many windows rest on that, so a note gives rev-vdW-DF2's value with shared crowding where it differs. Each cycle has its own list of steps, whose choice can change a carbon-bearing precursor's growth hundreds of times, and decide whether there is any. A full layer can jam, since a step's products need their whole size in it, which can give a false lack of growth. Growth can be very sensitive to those sizes: making one residue 7% smaller cut one cycle's a hundredfold, and giving fragments that differ only in H their own sizes, in place of one, moved some onsets by over 200 K, in several functionals alike. Growth counts as the film's where it's near its composition, the precursor doesn't go on depositing with its residues, and no one foreign solid stays favoured, with over one atom a nm² of its foreign elements on the face, through all the doses (in unlimited growth, the precursor's) of the last cycle, or of most of the last ones where they swing. One usually is after some dose, so a real film may be impure. Growth doesn't count as self-limited where a longer dose of the precursor, or of a co-reactant with Al or Zn, was found to raise the deposit steeply, to several layers. All four functionals put every checked deposition from a halide, a carbonyl or RuO4 too far uphill, by about half of its enthalpy's mean size, so a lack of growth, or etching, may be false even where they agree. This model missed our pass mark against published processes (70% of each outcome right, and temperatures within 50 K, better than guessing their median and 75% in order). So did an earlier version, whose cases guided its changes. It ran at its own doses, on flat faces, and is fitted to no case, but wasn't built blind to any. Growth counted, self-limited or not, at any temperature that the paper tried, unless one foreign solid stayed favoured. The figures are rev-vdW-DF2's. Its new cases are too few for a pass. Of 6 processes that grew the metal, it grew it in 3, but all of those are just old cases with one more dose. In 6 that grew an oxide or a nitride, it grew no metal, but nothing else either. For 7 precursors, its temperatures of decomposition were a mean 219 K from the published ones (42% of the absolute temperature; +162 K with its sign), or 120 K (23%; +40 K) if their carbon can become graphite, against 85 K for guessing their median. Many of the published ones are only upper bounds, and one is disputed. On the old cases, which are no test of the changes, it grew the metal in 19 of the 24 that did (RPBE in 4, and rev-vdW-DF2 in 2 if every adsorbate crowds every other), and wrongly in 3 of the 11 that didn't. It was off by 78 K (16%; +58 K) in 18 lowest reported temperatures of growth, against 47 K for guessing, and by 267 K (50%; +255 K) in 8 of decomposition, or 126 K (24%; +37 K) with graphite, against 86 K. Temperatures outside 50 to 650 °C count as those ends, and without graphite 9 of the 15 precursors didn't decompose below 650 °C. Most of the processes that grew the metal burn the ligands of Ru, Rh or Ir, and none confirms the model's growth from a chloride, or of a silicide or an aluminide. The model also missed our pass mark on published processes for Co, Cu, Ni, Pt, W and four nitrides, with no silicide or aluminide among them. They were listed beforehand, but the model was then changed after runs on closely related cycles, and a few weren't calculated. In rev-vdW-DF2 it grew the metal in 13 of 15 that did (7 if every adsorbate crowds every other, and 4 in RPBE), though two of those were only a Cu precursor's own decomposition. The count stayed at 13 until more of nitrogen's steps were added, which made it 14, but that came after these results had been seen, so the gain is no test. It grew the metal in just 2 of 12 more that had been set aside as poorer tests. It grew a conducting nitride in 2 of 10 that did, and only from 450 °C. Of 28 that gave an oxide, another nitride or nothing, it wrongly grew the conductor in 11 (4 with that crowding), and nothing in 14. With O₂ or O₃ as the only co-reactant, all 12 processes of Co, Cu, Ni and W really gave oxides, but it gave the metal in 7. It was off by a mean 122 K (23% of the absolute temperature; +89 K with its sign) in 11 lowest reported temperatures of growth, most of all on the nitrides, against 79 K for guessing their median. In 11 temperatures of decomposition, many only bounds and none on Cu or Ni, it was off by 264 K (51%; +264 K), or 135 K (26%; +84 K) with graphite, against 66 K. Those figures count as 650 °C the 2 that didn't grow below that, and the 7 that didn't decompose (1 with graphite)."], "members": [{"member": "Rh(100)", "note": "No temperature can be given in RPBE. The precursor's carbon has no sink in the model's main runs, so any that stays shuts the face, and limits the growth by assumption. A lack of deposition by the precursor alone, or a window's upper end, is therefore no sign that it's stable. In the other limit, if its carbon can also become graphite with no barrier, which may be too easy, the precursor alone first goes on depositing at 175 °C in rev-vdW-DF2. Only bare C atoms and chains become graphite, so any other fragments can jam the face, and delay that by over 100 K.", "rev-vdW-DF2": 448.0, "r²SCAN+rVV10": 473.0, "optB88-vdW": 423.0}, {"member": "Rh(111)", "note": "No temperature can be given in RPBE. The precursor's carbon has no sink in the model's main runs, so any that stays shuts the face, and limits the growth by assumption. A lack of deposition by the precursor alone, or a window's upper end, is therefore no sign that it's stable. In the other limit, if its carbon can also become graphite with no barrier, which may be too easy, the precursor alone first goes on depositing at 150 °C in rev-vdW-DF2. Only bare C atoms and chains become graphite, so any other fragments can jam the face, and delay that by over 100 K. Near or below the simulated amounts of CHC*, DFT's layers rebuild the face or react, so their saturation is unsure, and a real face may go on reacting.", "rev-vdW-DF2": 423.0, "r²SCAN+rVV10": 448.0, "optB88-vdW": 423.0}, {"member": "Rh(211)", "note": "No temperature can be given in RPBE. In the model all sites are alike, and each fragment and top has the best place that was found, so on this face every site can act as the step's edge, and the terraces have no paths of their own. The precursor's carbon has no sink in the model's main runs, so any that stays shuts the face, and limits the growth by assumption. A lack of deposition by the precursor alone, or a window's upper end, is therefore no sign that it's stable. In the other limit, if its carbon can also become graphite with no barrier, which may be too easy, the precursor alone first goes on depositing at 150 °C in rev-vdW-DF2. Only bare C atoms and chains become graphite, so any other fragments can jam the face, and delay that by over 100 K. Near or below the simulated amounts of C*, DFT's layers rebuild the face or react, so their saturation is unsure, and a real face may go on reacting.", "rev-vdW-DF2": 423.0, "r²SCAN+rVV10": 448.0, "optB88-vdW": 423.0}], "agreement": {"margin": 25.0, "all methods": {"on_each_member's_sign": {"agree": 3, "disagree": 0}, "on_each_pair's_order": {"agree": 0, "disagree": 0, "too_close_to_tell": 3}}, "r²SCAN+rVV10 against rev-vdW-DF2": {"on_each_member's_sign": {"agree": 3, "disagree": 0}, "on_each_pair's_order": {"agree": 0, "disagree": 0, "too_close_to_tell": 3}, "mean_difference": 25.0, "mean_absolute_difference_as_percent_of_the_mean_size": 5.8, "mean_absolute_difference_in_changes_between_members_as_percent_of_their_mean_size": null}, "optB88-vdW against rev-vdW-DF2": {"on_each_member's_sign": {"agree": 3, "disagree": 0}, "on_each_pair's_order": {"agree": 0, "disagree": 0, "too_close_to_tell": 3}, "mean_difference": -8.33, "mean_absolute_difference_as_percent_of_the_mean_size": 1.9, "mean_absolute_difference_in_changes_between_members_as_percent_of_their_mean_size": null}}}, {"quantity": "the width of the film's window of self-limited growth up to 400 °C, in K (25 for each temperature in it)", "methods_and_checks": ["Our own mean-field simulations of thermal ALD on one face of the film, every 25 °C from 50 to 650 °C, with rate constants from plane-wave DFT: rev-vdW-DF2's structures and vibrations, and each functional's single points. Doses are 10 Pa of the precursor for 2 s and 100 Pa of each co-reactant for 10 s. optB88-vdW is close kin to rev-vdW-DF2, and RPBE has no dispersion, which can give a molecule a false barrier to landing. The model has only the film's own surface and buries free carbon only where a quantity says so, so it can miss the decomposition that ends a real window. It assumes that by-products never return, so that an uphill cycle can run, that a dose of Si or B limits itself, and that just one layer of a compound film can react in a cycle, and mixes freely. It also assumes that H and a co-reactant's own species don't crowd the precursor's, though in DFT's layers they do. Many windows rest on that, so a note gives rev-vdW-DF2's value with shared crowding where it differs. Each cycle has its own list of steps, whose choice can change a carbon-bearing precursor's growth hundreds of times, and decide whether there is any. A full layer can jam, since a step's products need their whole size in it, which can give a false lack of growth. Growth can be very sensitive to those sizes: making one residue 7% smaller cut one cycle's a hundredfold, and giving fragments that differ only in H their own sizes, in place of one, moved some onsets by over 200 K, in several functionals alike. Growth counts as the film's where it's near its composition, the precursor doesn't go on depositing with its residues, and no one foreign solid stays favoured, with over one atom a nm² of its foreign elements on the face, through all the doses (in unlimited growth, the precursor's) of the last cycle, or of most of the last ones where they swing. One usually is after some dose, so a real film may be impure. Growth doesn't count as self-limited where a longer dose of the precursor, or of a co-reactant with Al or Zn, was found to raise the deposit steeply, to several layers. All four functionals put every checked deposition from a halide, a carbonyl or RuO4 too far uphill, by about half of its enthalpy's mean size, so a lack of growth, or etching, may be false even where they agree. This model missed our pass mark against published processes (70% of each outcome right, and temperatures within 50 K, better than guessing their median and 75% in order). So did an earlier version, whose cases guided its changes. It ran at its own doses, on flat faces, and is fitted to no case, but wasn't built blind to any. Growth counted, self-limited or not, at any temperature that the paper tried, unless one foreign solid stayed favoured. The figures are rev-vdW-DF2's. Its new cases are too few for a pass. Of 6 processes that grew the metal, it grew it in 3, but all of those are just old cases with one more dose. In 6 that grew an oxide or a nitride, it grew no metal, but nothing else either. For 7 precursors, its temperatures of decomposition were a mean 219 K from the published ones (42% of the absolute temperature; +162 K with its sign), or 120 K (23%; +40 K) if their carbon can become graphite, against 85 K for guessing their median. Many of the published ones are only upper bounds, and one is disputed. On the old cases, which are no test of the changes, it grew the metal in 19 of the 24 that did (RPBE in 4, and rev-vdW-DF2 in 2 if every adsorbate crowds every other), and wrongly in 3 of the 11 that didn't. It was off by 78 K (16%; +58 K) in 18 lowest reported temperatures of growth, against 47 K for guessing, and by 267 K (50%; +255 K) in 8 of decomposition, or 126 K (24%; +37 K) with graphite, against 86 K. Temperatures outside 50 to 650 °C count as those ends, and without graphite 9 of the 15 precursors didn't decompose below 650 °C. Most of the processes that grew the metal burn the ligands of Ru, Rh or Ir, and none confirms the model's growth from a chloride, or of a silicide or an aluminide. The model also missed our pass mark on published processes for Co, Cu, Ni, Pt, W and four nitrides, with no silicide or aluminide among them. They were listed beforehand, but the model was then changed after runs on closely related cycles, and a few weren't calculated. In rev-vdW-DF2 it grew the metal in 13 of 15 that did (7 if every adsorbate crowds every other, and 4 in RPBE), though two of those were only a Cu precursor's own decomposition. The count stayed at 13 until more of nitrogen's steps were added, which made it 14, but that came after these results had been seen, so the gain is no test. It grew the metal in just 2 of 12 more that had been set aside as poorer tests. It grew a conducting nitride in 2 of 10 that did, and only from 450 °C. Of 28 that gave an oxide, another nitride or nothing, it wrongly grew the conductor in 11 (4 with that crowding), and nothing in 14. With O₂ or O₃ as the only co-reactant, all 12 processes of Co, Cu, Ni and W really gave oxides, but it gave the metal in 7. It was off by a mean 122 K (23% of the absolute temperature; +89 K with its sign) in 11 lowest reported temperatures of growth, most of all on the nitrides, against 79 K for guessing their median. In 11 temperatures of decomposition, many only bounds and none on Cu or Ni, it was off by 264 K (51%; +264 K), or 135 K (26%; +84 K) with graphite, against 66 K. Those figures count as 650 °C the 2 that didn't grow below that, and the 7 that didn't decompose (1 with graphite)."], "members": [{"member": "Rh(100)", "note": "The precursor's carbon has no sink in the model's main runs, so any that stays shuts the face, and limits the growth by assumption. A lack of deposition by the precursor alone, or a window's upper end, is therefore no sign that it's stable. In the other limit, if its carbon can also become graphite with no barrier, which may be too easy, the precursor alone first goes on depositing at 175 °C in rev-vdW-DF2. Only bare C atoms and chains become graphite, so any other fragments can jam the face, and delay that by over 100 K. Near or below the simulated amounts of N*, DFT's layers rebuild the face or react, so their saturation is unsure, and a real face may go on reacting.", "rev-vdW-DF2": 0.0, "r²SCAN+rVV10": 0.0, "optB88-vdW": 0.0, "RPBE": 0.0}, {"member": "Rh(111)", "note": "With shared crowding, 0 K. The precursor's own deposition leaves 0 K of rev-vdW-DF2's window if its carbon can also become graphite with no barrier. At 375 °C rev-vdW-DF2 favours solid C after Rh(C2H4)2(acac), by 1.04 eV an atom. The model keeps such atoms on top, for another dose to remove, so a real film may be less pure, or that solid. The precursor's carbon has no sink in the model's main runs, so any that stays shuts the face, and limits the growth by assumption. A lack of deposition by the precursor alone, or a window's upper end, is therefore no sign that it's stable. In the other limit, if its carbon can also become graphite with no barrier, which may be too easy, the precursor alone first goes on depositing at 150 °C in rev-vdW-DF2. Only bare C atoms and chains become graphite, so any other fragments can jam the face, and delay that by over 100 K. Near or below the simulated amounts of CHC*, DFT's layers rebuild the face or react, so their saturation is unsure, and a real face may go on reacting.", "rev-vdW-DF2": 100.0, "r²SCAN+rVV10": 75.0, "optB88-vdW": 100.0, "RPBE": 0.0}, {"member": "Rh(211)", "note": "With shared crowding, 0 K. The precursor's own deposition leaves 0 K of rev-vdW-DF2's window if its carbon can also become graphite with no barrier. At 375 °C rev-vdW-DF2 favours solid C after Rh(C2H4)2(acac), by 0.83 eV an atom. The model keeps such atoms on top, for another dose to remove, so a real film may be less pure, or that solid. In the model all sites are alike, and each fragment and top has the best place that was found, so on this face every site can act as the step's edge, and the terraces have no paths of their own. The precursor's carbon has no sink in the model's main runs, so any that stays shuts the face, and limits the growth by assumption. A lack of deposition by the precursor alone, or a window's upper end, is therefore no sign that it's stable. In the other limit, if its carbon can also become graphite with no barrier, which may be too easy, the precursor alone first goes on depositing at 150 °C in rev-vdW-DF2. Only bare C atoms and chains become graphite, so any other fragments can jam the face, and delay that by over 100 K. Near or below the simulated amounts of C*, DFT's layers rebuild the face or react, so their saturation is unsure, and a real face may go on reacting.", "rev-vdW-DF2": 75.0, "r²SCAN+rVV10": 50.0, "optB88-vdW": 75.0, "RPBE": 0.0}], "agreement": {"margin": 25.0, "all methods but RPBE": {"on_each_member's_sign": {"agree": 2, "disagree": 0, "too_close_to_tell": 1}, "on_each_pair's_order": {"agree": 2, "disagree": 0, "too_close_to_tell": 1}}, "all methods": {"on_each_member's_sign": {"agree": 0, "disagree": 0, "too_close_to_tell": 3}, "on_each_pair's_order": {"agree": 0, "disagree": 0, "too_close_to_tell": 3}}, "r²SCAN+rVV10 against rev-vdW-DF2": {"on_each_member's_sign": {"agree": 2, "disagree": 0, "too_close_to_tell": 1}, "on_each_pair's_order": {"agree": 2, "disagree": 0, "too_close_to_tell": 1}, "mean_difference": -16.7, "mean_absolute_difference_as_percent_of_the_mean_size": 28.6, "mean_absolute_difference_in_changes_between_members_as_percent_of_their_mean_size": 25.0}, "optB88-vdW against rev-vdW-DF2": {"on_each_member's_sign": {"agree": 2, "disagree": 0, "too_close_to_tell": 1}, "on_each_pair's_order": {"agree": 2, "disagree": 0, "too_close_to_tell": 1}, "mean_difference": 0.0, "mean_absolute_difference_as_percent_of_the_mean_size": 0.0, "mean_absolute_difference_in_changes_between_members_as_percent_of_their_mean_size": 0.0}, "RPBE against rev-vdW-DF2": {"on_each_member's_sign": {"agree": 0, "disagree": 0, "too_close_to_tell": 3}, "on_each_pair's_order": {"agree": 0, "disagree": 0, "too_close_to_tell": 3}, "mean_difference": -58.3, "mean_absolute_difference_as_percent_of_the_mean_size": 100.0, "mean_absolute_difference_in_changes_between_members_as_percent_of_their_mean_size": 100.0}}}]}